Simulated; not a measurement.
{"film": "amorphous In–Zn oxide (In:Zn = 2:1)", "defect": "one added F", "series": "Added F atoms in amorphous In–Zn oxide (In:Zn = 2:1), from site to site", "method": "Plane-wave PAW DFT in our DFT code, at the one k-point (¼, ¼, ¼) and at the film's own fixed lattice. r²SCAN found the structures, with the middle of a smooth cutoff at 330 eV in the searches and then at 540 eV. HSE06, DD-PBE0 and HISS are single points at those structures, at 510 eV. DD-PBE0 has 1/ε∞ = 0.246 of exact exchange, by the film's calculated ε∞, and HISS is a double range-separated hybrid. An even number of electrons was relaxed without spin, and then tested for a lower magnetic state in r²SCAN, but not in the hybrids. \"HSE06, relaxed\" is no single point, but has each structure converged again in HSE06. At each charge DFT relaxed starting structures about the site. Where a first round of those gave a form of the wanted sort, with an even number of electrons, a learned potential proposed more. The lowest form of that sort was taken, which needn't be the lowest in the cell. Where hops were searched, it then settled, step by step, into any lower minimum that it reaches with its charge kept, either over less than 0.2 eV or, if that minimum is no hop away, by a way no higher than its lowest hop. The film wasn't annealed about it. Only the ion F⁻ was searched, between the film's atoms or in the place of an O that it pushes out. The first starts lay within about 3.5 Å of the chosen O, and were followed wherever they relaxed to. A hop moves the defect by over 1.5 Å, or changes which anions are bonded to each other. It keeps its charge all the way, and in r²SCAN has a barrier back of at least 0.15 eV. Ways on which the charge leaves for a band weren't aimed at, and don't count. A move of under 2.5 Å counts only if the ion both loses a metal and gains one. Changing places with an O was hardly searched. A hop may only cross the void that it's in, and leaving that can take several times as much, so the lowest doesn't show how mobile it is. A hop's barrier is r²SCAN's highest saddle over the start, with no zero-point energy or correction for images. Where it has several, those within 0.1 eV of that one were tested too, and some lower ones, as where its prefactor is large. Its rate adds the waiting time over any of them that lengthens the wait by a quarter or more in some method. An untested one may still be the slowest. A rate is along that one way, and counts no time in any minimum but the start. A hop's end may fall further. A single hop may be undone, so these aren't the activation energies of diffusion. Climbing-image nudged elastic bands (NEBs) ran towards the likeliest neighbouring minima. A saddle was sought at each hump, and any that converged was relaxed down both sides, until saddles, or NEBs with no hump, joined the two ends, or a few rounds had run. The lowest hops found are given, with each sort of end in turn. Rates are from harmonic transition-state theory with quantum modes and no thermal expansion, times Skodje and Truhlar's tunnelling factor for a parabolic barrier. A prefactor is one saddle's rate divided by exp(−barrier/kT), so it includes the zero-point energy, which the barrier leaves out. Every method's rate has r²SCAN's prefactor, in which any other mode within 15 cm⁻¹ of zero counts as 15. The modes are the whole cell's, at the lower cutoff. Structures and charges are r²SCAN's. A way that was still unjoined after a few rounds of NEBs was dropped, unless those put it under every joined hop, in which case more were run. In, Ga and Zn count as bonded to O, F or N within 2.65, 2.35 and 2.5 Å, and to Cl within 0.35 more. Two anions are bonded within 2.1 Å, or 2.3 with Cl. A metal's count of O leaves out an added O₂. Its bond to O is broken or made if it passes that length by 0.15 Å on both sides.", "film's_making": "The film is modelled by 8 cubic, periodic and stoichiometric cells of 168 atoms, with no surface and no hydrogen of their own. A learned potential cooled each from a melt, at 30 K/ps from 1,900 to 700 K, at no pressure. Most compositions were cooled more slowly, but those like this one then tend to crystallise. r²SCAN relaxed the cells to zero pressure, though a cube keeps a shear stress of about 1 GPa, and aged them: it put a vacancy (neutral, and +2) or a proton at each O, or a hydride beside each metal atom, relaxed, undid that and relaxed again, and kept any form that was over 0.04 eV lower with no O–O or metal–metal bond. A wider search can still find lower ones. A sputtered or ALD film isn't made so, and its structure may differ.", "known_errors": "At 14 sites of seven such defects in two compositions, r²SCAN's search was repeated with about twice the starts and paths. Two, of F and Cl in an O's place, found lower starts and hadn't ended. Of the others' 14 lowest barriers, eight stayed within 0.05 eV, and six fell, by 3 to 23%, so a lower hop is often missed. Converged again in cells four times as large, in r²SCAN at the lower cutoff, 13 barriers moved by 0.06 eV (root mean square; 4% of their mean), and one of them by about 20%. Another, which moves 26 atoms, didn't converge there. At the same structures, 94 r²SCAN barriers, none of them O₂'s, differed in VASP by 0.05 eV (root mean square; 4% of their mean), and the oxide ion's by 9%. Against the RPA at the same structures, 131 barriers of F, Cl, N₂ and the oxide ion differed by 8% in r²SCAN, 4% in HSE06, 5% in DD-PBE0 and 14% in HISS (root mean squares, over their mean of 1.3 eV). These defects' prefactors weren't tested, and nor was the harmonic approximation.", "lab_check": "We know of no measured barrier or rate that is surely this defect's, so these values are unchecked.", "cell": {"atoms": "In48 Zn24 O96", "side_Å": 13.08, "film's_density_g/cm³": 6.48}, "site": "cell 8, site 97, an O that was chosen at random, apart from its cell's others, though its defect then led to a lower form of the cell", "charges": [{"charge": "−1", "start": {"it_is": "a fluoride ion", "its_anions": [{"atom": "F", "its_metals_(and_how_many_O_each_has)": "Zn at 2.01 Å (4 O), In at 2.24 Å (5 O)", "Bader_charge_e": -0.81}]}, "search": "21 relaxations at neighbouring places, 29 NEBs and 22 saddles, some of which may be the same", "hops": [{"hop": "F moves to another place", "its_move_Å": 1.56, "its_metals": {"kept": "none", "lost": "InZn", "gained": "InZn"}, "saddles_on_the_way": 2, "at_the_highest": "a rearrangement on the way", "film's_change": {"furthest_move": "F by 1.56 Å", "move_over_0.5_Å": "1 F, 2 O, 1 Zn and 1 In", "bonds_broken": "2 In–O and 2 Zn–O", "bonds_made": "1 In–O and 3 Zn–O"}, "saddle": {"its_unstable_mode_moves_most": "O", "its_anions": [{"atom": "F", "its_metals_(and_how_many_O_each_has)": "Zn at 1.95 Å (3 O), In at 2.29 Å (5 O)", "Bader_charge_e": -0.81}], "moving_O's_metals": "Zn at 1.93 Å (4 O), Zn at 2.01 Å (4 O), In at 2.08 Å (5 O)", "atoms_within_3.5_Å_of_the_moving_O_xyz": "O 0.00 0.00 0.00; Zn 1.56 0.47 -1.03; Zn -1.98 0.18 -0.26; In -0.02 -0.64 1.98; F 2.13 0.01 1.55; O -2.06 -1.36 0.93; O 0.30 1.83 -1.99; O -1.99 1.93 0.55; In -0.49 2.90 -0.36; O 0.54 -2.61 1.36; Zn 1.77 -2.49 -0.17; In -1.04 -2.88 -0.01; O 2.43 -1.21 -1.48; Zn -0.84 0.68 -3.08; O -2.48 0.55 -2.08; O -1.55 0.54 3.05", "imaginary_wavenumber_cm⁻¹": 87}, "end": {"it_is": "a fluoride ion", "its_anions": [{"atom": "F", "its_metals_(and_how_many_O_each_has)": "Zn at 1.97 Å (3 O), In at 2.30 Å (5 O)", "Bader_charge_e": -0.81}]}, "end_over_the_start_eV": {"r²SCAN": 1.64, "HSE06": 1.52, "DD-PBE0": 1.52, "HISS": 1.48}, "barrier_eV": {"r²SCAN": 1.81, "HSE06": 1.68, "DD-PBE0": 1.69, "HISS": 1.63, "HSE06, relaxed": 1.63}, "barrier's_range_across_methods": {"eV": 0.18, "percent_of_their_mean": 11}, "zero-point_change_eV": 0.04, "other_saddles_that_slow_it": [{"over_r²SCAN's_highest_eV": {"r²SCAN": -0.15, "HSE06": -0.14, "DD-PBE0": -0.14, "HISS": -0.13}, "imaginary_wavenumber_cm⁻¹": 96, "zero-point_change_eV": 0.05, "prefactor_THz": {"100 °C": 3.8, "250 °C": 5.0, "400 °C": 5.6}}], "rates": {"100 °C": {"prefactor_THz": 11.0, "log10_of_the_rate_per_second": {"r²SCAN": -11.4, "HSE06": -9.7, "DD-PBE0": -9.8, "HISS": -8.9, "HSE06, relaxed": -9.0}, "range_in_decades": 2.4}, "250 °C": {"prefactor_THz": 15.0, "log10_of_the_rate_per_second": {"r²SCAN": -4.3, "HSE06": -3.1, "DD-PBE0": -3.2, "HISS": -2.6, "HSE06, relaxed": -2.6}, "range_in_decades": 1.7}, "400 °C": {"prefactor_THz": 17.0, "log10_of_the_rate_per_second": {"r²SCAN": -0.4, "HSE06": 0.5, "DD-PBE0": 0.4, "HISS": 0.9, "HSE06, relaxed": 0.9}, "range_in_decades": 1.3}}, "notes": ["At the end, relaxing in HSE06 led to another structure, with a move of 1.2 Å, so that has no value.", "Its rates count the other saddle given too, while the barrier and the prefactor beside them are those of r²SCAN's highest alone. A height over it is from single points at both saddles, as the search left them, with spin tested only at a narrow gap. Relaxed HSE06 takes HSE06's."]}, {"hop": "F moves to another place", "its_move_Å": 4.44, "its_metals": {"kept": "none", "lost": "InZn", "gained": "InZn2"}, "saddles_on_the_way": 1, "film's_change": {"furthest_move": "F by 4.44 Å", "move_over_0.5_Å": "1 F, 1 In and 1 Zn", "bonds_broken": "1 In–O and 1 Zn–O", "bonds_made": "1 In–O and 3 Zn–O"}, "saddle": {"its_unstable_mode_moves_most": "F", "its_anions": [{"atom": "F", "its_metals_(and_how_many_O_each_has)": "Zn at 1.98 Å (3 O), Zn at 2.09 Å (4 O), In at 2.20 Å (5 O)", "Bader_charge_e": -0.8}], "atoms_within_3.5_Å_of_the_moving_F_xyz": "F 0.00 0.00 0.00; Zn 0.54 0.83 -1.72; Zn 0.52 -1.98 -0.43; In -1.39 0.00 1.70; O -0.72 1.98 1.33; O -0.78 -2.08 1.16; O 1.31 -0.87 -2.01; O -0.88 2.12 -2.06; Zn 1.01 2.31 2.11; O -3.17 -0.69 0.55; In -2.29 -2.39 -0.26; O -0.82 -2.82 -1.70; O 1.84 2.33 -1.84", "imaginary_wavenumber_cm⁻¹": 107}, "end": {"it_is": "a fluoride ion", "its_anions": [{"atom": "F", "its_metals_(and_how_many_O_each_has)": "In at 2.13 Å (5 O), Zn at 2.26 Å (4 O), Zn at 2.30 Å (4 O)", "Bader_charge_e": -0.82}]}, "end_over_the_start_eV": {"r²SCAN": 0.5, "HSE06": 0.46, "DD-PBE0": 0.46, "HISS": 0.42, "HSE06, relaxed": 0.45}, "barrier_eV": {"r²SCAN": 1.93, "HSE06": 1.93, "DD-PBE0": 1.93, "HISS": 1.95, "HSE06, relaxed": 1.93}, "barrier's_range_across_methods": {"eV": 0.02, "percent_of_their_mean": 1}, "zero-point_change_eV": 0.04, "rates": {"100 °C": {"prefactor_THz": 0.79, "log10_of_the_rate_per_second": {"r²SCAN": -14.2, "HSE06": -14.2, "DD-PBE0": -14.2, "HISS": -14.5, "HSE06, relaxed": -14.1}, "range_in_decades": 0.3}, "250 °C": {"prefactor_THz": 0.96, "log10_of_the_rate_per_second": {"r²SCAN": -6.6, "HSE06": -6.6, "DD-PBE0": -6.6, "HISS": -6.8, "HSE06, relaxed": -6.6}, "range_in_decades": 0.2}, "400 °C": {"prefactor_THz": 1.0, "log10_of_the_rate_per_second": {"r²SCAN": -2.4, "HSE06": -2.4, "DD-PBE0": -2.5, "HISS": -2.6, "HSE06, relaxed": -2.4}, "range_in_decades": 0.2}}}], "barriers_of_the_other_hops_that_were_found,_in_r²SCAN_at_the_lower_cutoff_eV": [2.03, 2.04, 2.18, 2.31, 2.35]}], "note_on_the_runs": "A run of rough relaxations has up to four, with the time of all and the steps of the longest.", "run_times": ["rough r²SCAN relaxations of a search, in our DFT code, 6 runs (169 atoms): 575 to 3,363 s each on 4 vCPUs (Intel Xeon).", "rough r²SCAN bands, with their saddles and descents, in our DFT code, 29 runs (169 atoms): 488 to 3,165 s each on 4 vCPUs (AMD EPYC, AMD EPYC 9755, Intel Xeon).", "r²SCAN saddle search and single point, in our DFT code, 2 runs (169 atoms): 345 to 525 s each on 8 vCPUs (AMD EPYC 9755, Intel Xeon).", "single points in HSE06, DD-PBE0, HISS, with the search for lower states, in our DFT code, 4 runs (169 atoms): 38 to 50 s each on one H100.", "HSE06 saddle search and single point, in our DFT code, 2 runs (169 atoms): 31 to 57 s each on one H100.", "r²SCAN relaxation and single point, in our DFT code, 2 runs (169 atoms): 214 to 245 s each on 8 vCPUs (AMD EPYC 9755).", "HSE06 relaxation and single point, in our DFT code, 2 runs (169 atoms): 23 to 24 s each on one H100.", "the whole cell's rough r²SCAN force constants, by finite differences, in our DFT code, 4 runs (169 atoms): 197 to 246 s each on one H100.", "single points in r²SCAN, HSE06, DD-PBE0, HISS, with the search for lower states, in our DFT code, 2 runs (169 atoms): 40 to 58 s each on one H100."]}